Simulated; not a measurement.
{"film": "amorphous In–Zn oxide (In:Zn = 1:2)", "defect": "an added N₂ molecule", "series": "N₂ molecules in amorphous In–Zn oxide (In:Zn = 1:2), from site to site", "method": "Plane-wave PAW DFT in our DFT code, at the one k-point (¼, ¼, ¼) and at the film's own fixed lattice. r²SCAN found the structures, with the middle of a smooth cutoff at 330 eV in the searches and then at 540 eV. HSE06, DD-PBE0 and HISS are single points at those structures, at 510 eV. DD-PBE0 has 1/ε∞ = 0.249 of exact exchange, by the film's calculated ε∞, and HISS is a double range-separated hybrid. An even number of electrons was relaxed without spin, and then tested for a lower magnetic state in r²SCAN, but not in the hybrids. \"HSE06, relaxed\" is no single point, but has each structure converged again in HSE06. At each charge DFT relaxed starting structures about the site. Where a first round of those gave a form of the wanted sort, with an even number of electrons, a learned potential proposed more. The lowest form of that sort was taken, which needn't be the lowest in the cell. Where hops were searched, it then settled, step by step, into any lower minimum that it reaches with its charge kept, either over less than 0.2 eV or, if that minimum is no hop away, by a way no higher than its lowest hop. The film wasn't annealed about it. Only whole, neutral N₂ was searched. The first starts lay within about 3.5 Å of the chosen O, and were followed wherever they relaxed to. No dispersion correction was added, which would lower a molecule's energy in the film. Its turning and rattling are treated as harmonic vibrations, which is crude in a wide void. A hop moves the defect by over 1.5 Å, or changes which anions are bonded to each other. It keeps its charge all the way, and in r²SCAN has a barrier back of at least 0.15 eV. Ways on which the charge leaves for a band weren't aimed at, and don't count. A hop may only cross the void that it's in, and leaving that can take several times as much, so the lowest doesn't show how mobile it is. It starts beside its cell's widest void, so the barriers to leaving that are probably higher than those between narrower places. A hop's barrier is r²SCAN's highest saddle over the start, with no zero-point energy or correction for images. Where it has several, those within 0.1 eV of that one were tested too, and some lower ones, as where its prefactor is large. Its rate adds the waiting time over any of them that lengthens the wait by a quarter or more in some method. An untested one may still be the slowest. A rate is along that one way, and counts no time in any minimum but the start. A hop's end may fall further. A single hop may be undone, so these aren't the activation energies of diffusion. Climbing-image nudged elastic bands (NEBs) ran towards the likeliest neighbouring minima. A saddle was sought at each hump, and any that converged was relaxed down both sides, until saddles, or NEBs with no hump, joined the two ends, or a few rounds had run. The lowest hops found are given, with each sort of end in turn. Rates are from harmonic transition-state theory with quantum modes and no thermal expansion, times Skodje and Truhlar's tunnelling factor for a parabolic barrier. A prefactor is one saddle's rate divided by exp(−barrier/kT), so it includes the zero-point energy, which the barrier leaves out. Every method's rate has r²SCAN's prefactor, in which any other mode within 15 cm⁻¹ of zero counts as 15. The modes are the whole cell's, at the lower cutoff. Structures and charges are r²SCAN's. A way that was still unjoined after a few rounds of NEBs was dropped, unless those put it under every joined hop, in which case more were run. In, Ga and Zn count as bonded to O, F or N within 2.65, 2.35 and 2.5 Å, and to Cl within 0.35 more. Two anions are bonded within 2.1 Å, or 2.3 with Cl. A metal's count of O leaves out an added O₂. Its bond to O is broken or made if it passes that length by 0.15 Å on both sides.", "film's_making": "The film is modelled by 7 cubic, periodic and stoichiometric cells of 156 atoms, with no surface and no hydrogen of their own. A learned potential cooled each from a melt, at 10 K/ps from 1,900 to 700 K, at no pressure. 1 more of this film's cells was dropped for beginning to crystallise. r²SCAN relaxed the cells to zero pressure, though a cube keeps a shear stress of about 1 GPa, and aged them: it put a vacancy (neutral, and +2) or a proton at each O, or a hydride beside each metal atom, relaxed, undid that and relaxed again, and kept any form that was over 0.04 eV lower with no O–O or metal–metal bond. A wider search can still find lower ones. A sputtered or ALD film isn't made so, and its structure may differ.", "known_errors": "At 14 sites of seven such defects in two compositions, r²SCAN's search was repeated with about twice the starts and paths. Two, of F and Cl in an O's place, found lower starts and hadn't ended. Of the others' 14 lowest barriers, eight stayed within 0.05 eV, and six fell, by 3 to 23%, so a lower hop is often missed. Converged again in cells four times as large, in r²SCAN at the lower cutoff, 13 barriers moved by 0.06 eV (root mean square; 4% of their mean), and one of them by about 20%. Another, which moves 26 atoms, didn't converge there. At the same structures, 94 r²SCAN barriers, none of them O₂'s, differed in VASP by 0.05 eV (root mean square; 4% of their mean), and the oxide ion's by 9%. Against the RPA at the same structures, 131 barriers of F, Cl, N₂ and the oxide ion differed by 8% in r²SCAN, 4% in HSE06, 5% in DD-PBE0 and 14% in HISS (root mean squares, over their mean of 1.3 eV). These defects' prefactors weren't tested, and nor was the harmonic approximation.", "lab_check": "We know of no measured barrier or rate that is surely this defect's, so these values are unchecked.", "cell": {"atoms": "In24 Zn48 O84", "side_Å": 12.46, "film's_density_g/cm³": 6.17}, "site": "cell 1, site 149, an O that was chosen beside its cell's widest void, though its defect then led to a lower form of the cell", "charges": [{"charge": "0", "start": {"it_is": "an N₂ molecule", "bonds": ["N–N at 1.099 Å"], "its_anions": [{"atom": "N", "its_metals_(and_how_many_O_each_has)": "none", "Bader_charge_e": 0.0}, {"atom": "N", "its_metals_(and_how_many_O_each_has)": "In at 2.46 Å (5 O)", "Bader_charge_e": -0.15}]}, "search": "12 relaxations at neighbouring places, 16 NEBs and 13 saddles, some of which may be the same", "hops": [{"hop": "N₂ moves to another place", "its_move_Å": 5.31, "saddles_on_the_way": 1, "film's_change": {"furthest_move": "N by 5.92 Å", "move_over_0.5_Å": "2 N, 1 O and 1 Zn", "bonds_broken": "1 Zn–O", "bonds_made": "1 In–O and 1 Zn–O"}, "saddle": {"its_unstable_mode_moves_most": "N", "bonds": ["N–N at 1.099 Å"], "its_anions": [{"atom": "N", "its_metals_(and_how_many_O_each_has)": "none", "Bader_charge_e": -0.06}, {"atom": "N", "its_metals_(and_how_many_O_each_has)": "none", "Bader_charge_e": -0.06}], "atoms_within_3.5_Å_of_the_moving_N_xyz": "N 0.00 0.00 0.00; N -0.66 0.30 0.82; O 0.90 -2.12 0.93; O -2.50 -0.66 -0.58; Zn 1.67 1.87 0.87; O 0.37 0.75 -2.58; O 1.53 0.39 2.25; Zn -1.80 -2.03 0.71; O 0.11 2.82 0.03; In -1.55 -0.25 -2.36; In 2.64 -1.03 0.81; O 2.86 0.70 -0.26; Zn -1.82 2.36 -0.18; Zn 0.55 -1.33 2.76; Zn 0.41 2.68 -1.95", "imaginary_wavenumber_cm⁻¹": 80}, "end": {"it_is": "an N₂ molecule", "bonds": ["N–N at 1.100 Å"], "its_anions": [{"atom": "N", "its_metals_(and_how_many_O_each_has)": "In at 2.39 Å (5 O)", "Bader_charge_e": -0.15}, {"atom": "N", "its_metals_(and_how_many_O_each_has)": "Zn at 2.36 Å (4 O)", "Bader_charge_e": -0.03}]}, "end_over_the_start_eV": {"r²SCAN": 0.68, "HSE06": 0.79, "DD-PBE0": 0.79, "HISS": 0.96, "HSE06, relaxed": 0.79}, "barrier_eV": {"r²SCAN": 1.9, "HSE06": 1.99, "DD-PBE0": 1.99, "HISS": 2.28, "HSE06, relaxed": 2.0}, "barrier's_range_across_methods": {"eV": 0.38, "percent_of_their_mean": 19}, "zero-point_change_eV": -0.1, "rates": {"100 °C": {"prefactor_THz": 930.0, "log10_of_the_rate_per_second": {"r²SCAN": -10.7, "HSE06": -11.9, "DD-PBE0": -11.9, "HISS": -15.8, "HSE06, relaxed": -12.0}, "range_in_decades": 5.1}, "250 °C": {"prefactor_THz": 670.0, "log10_of_the_rate_per_second": {"r²SCAN": -3.5, "HSE06": -4.3, "DD-PBE0": -4.3, "HISS": -7.1, "HSE06, relaxed": -4.4}, "range_in_decades": 3.6}, "400 °C": {"prefactor_THz": 580.0, "log10_of_the_rate_per_second": {"r²SCAN": 0.5, "HSE06": -0.1, "DD-PBE0": -0.1, "HISS": -2.3, "HSE06, relaxed": -0.2}, "range_in_decades": 2.8}}}], "barriers_of_the_other_hops_that_were_found,_in_r²SCAN_at_the_lower_cutoff_eV": [2.0, 2.44, 2.91], "notes": ["r²SCAN's search also met a minimum 0.13 eV under the start, with the defect 5.6 Å away and 5 of the atoms moved by over 0.5 Å."]}], "note_on_the_runs": "A run of rough relaxations has up to four, with the time of all and the steps of the longest.", "run_times": ["rough r²SCAN relaxations of a search, in our DFT code, 9 runs (158 atoms): 583 to 1,000 s each on 4 vCPUs (AMD EPYC 9755, Intel Xeon).", "rough r²SCAN bands, with their saddles and descents, in our DFT code, 49 runs (158 atoms): 212 to 5,171 s each on 4 vCPUs (AMD EPYC, AMD EPYC 9755, Intel Xeon).", "r²SCAN saddle search and single point, in our DFT code (158 atoms): 180 s on 8 vCPUs (AMD EPYC).", "single points in HSE06, DD-PBE0, HISS, with the search for lower states, in our DFT code, 2 runs (158 atoms): 36 to 47 s each on one H100.", "HSE06 saddle search and single point, in our DFT code (158 atoms): 31 s on one H100.", "r²SCAN relaxation and single point, in our DFT code (158 atoms): 280 s on 8 vCPUs (Intel Xeon).", "HSE06 relaxation and single point, in our DFT code (158 atoms): 20 s on one H100.", "the whole cell's rough r²SCAN force constants, by finite differences, in our DFT code, 2 runs (158 atoms): 163 to 179 s each on one H100."]}